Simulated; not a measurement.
{"formula": "Lu5Ru2O12", "space_group": "C2/m", "property": "orbital make-up of the electronic states", "method": {"name": "r²SCAN, with Löwdin's projections of the states", "program": "our DFT code", "known_error": "In our tests on 61 crystals, our DFT code and VASP agreed within 0.05 eV on a centre and 1 point on a share nine times in ten, but another choice of orbitals often changes a share by 10 to 60% of itself, and typically moves a centre by 0.1 eV, or by 0.3 for an early metal's d and 0.7 for a metal's p."}, "notes": ["Our DFT code projects the states on free atoms' orbitals, made orthogonal by Löwdin's method, and our own script averages over energy, so counts and shares are approximate.", "A shell's centre is the mean energy of the middle 80% of its filled states, over all its element's atoms, and its marks are the means around their 10% and 90% points. Its count includes its share of the bonds, so a formally empty shell has one too.", "What a shell has below the lowest energy that is counted, as in the 2s bands of N, O and F, is left out, so its count can be short.", "Energies are from the valence-band top, and states are counted down to −12 eV. A shell may have gaps between its marks, so its centre is a mean and needn't be a level. Weight in a distant band can pull a mark far out, and the centre too.", "The shares of the highest filled and the lowest empty state are means over any states that are degenerate with them. Those within 0.3 eV can differ, since a flatter band nearby can outweigh that state.", "The rest of the states lies in shells that aren't named, such as most elements' outer s, or in no orbital, as between the atoms. Most metals' empty p shells aren't projected on, so their neighbours' counts and shares take in part of that weight.", "The d shell of Lu is wide enough to take in part of the neighbours' states, so its weight in the filled states can be too high.", "r²SCAN puts Lu's filled 4f levels too high, so their centre is too shallow.", "These states are calculated without spin–orbit coupling, which would split Lu 4f.", "The remaining notes are on the crystal's structure and ground state.", "r²SCAN can choose the wrong magnetic order, or give one to a crystal that really has none."], "caution": "The crystal's structure or ground state is in some doubt; see the notes after the results.", "values": {"filled_shells": {"Lu 5d": {"electrons_per_atom": 1.2, "centre_eV": -3.68, "lower_mark_eV": -6.0, "upper_mark_eV": -1.8}, "Lu 4f": {"electrons_per_atom": 14.0, "centre_eV": -2.73, "lower_mark_eV": -3.2, "upper_mark_eV": -2.2}, "Ru 4d": {"electrons_per_atom": 5.8, "centre_eV": -4.61, "lower_mark_eV": -7.3, "upper_mark_eV": -0.6}, "O 2p": {"electrons_per_atom": 4.9, "centre_eV": -3.52, "lower_mark_eV": -6.3, "upper_mark_eV": -1.5}}, "shares_within_0.3_eV_of_the_valence_band_top_percent": {"Ru 4d": 49, "O 2p": 44, "Lu 5d": 3, "Lu 4f": 1, "the rest": 3}, "shares_within_0.3_eV_of_the_conduction_band_bottom_percent": {"Ru 4d": 64, "O 2p": 31, "Lu 5d": 2, "Lu 4f": 1, "the rest": 2}, "shares_of_the_highest_filled_state_percent": {"Ru 4d": 47, "O 2p": 46, "Lu 5d": 3, "Lu 4f": 1, "the rest": 2}, "shares_of_the_lowest_empty_state_percent": {"Ru 4d": 63, "O 2p": 32, "Lu 5d": 3, "Lu 4f": 1, "the rest": 2}}, "structure": {"cell": {"a": 12.175, "b": 5.56, "c": 7.276, "beta": 107.69}, "sites": [["Lu", "2a", 0, 0, 0], ["Lu", "4i", 0.3015, 0, 0.1411], ["Lu", "4i", 0.3128, 0, 0.6732], ["Ru", "4h", 0, 0.2207, 0.5], ["O", "4i", 0.0018, 0, 0.2952], ["O", "4i", 0.4988, 0, 0.3203], ["O", "8j", 0.1524, 0.252, 0.072], ["O", "8j", 0.1669, 0.2515, 0.5865]], "relaxed_in": "r²SCAN", "starting_structure": "a guess, made by putting other elements into another crystal's structure, and relaxing or resizing it with learned potentials"}, "ground_state": {"method": "r²SCAN", "program": "our DFT code", "energy_above_hull_meV_per_atom": 0, "magnetic_order": "antiferromagnetic"}, "notes_on_the_results": {"notes": ["The remaining notes are on the crystal's structure and ground state.", "Without a U, the gap in r²SCAN of a compound with moments on an open d shell can be several times too narrow.", "The ground state leaves out spin–orbit coupling, which is strong on Ru, and can change or remove the moments, and with them the order and any gap."]}, "run_times": {"this_property": ["Our DFT code, r²SCAN single point with density of states (38 atoms, 75 k-points, 432-point k-mesh for the density of states, spin-polarised): 5.0 min on 16 vCPUs (AMD EPYC)."]}}